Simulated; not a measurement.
{"formula": "Eu(NH3)2Br2", "space_group": "C2/m", "property": "effective masses", "method": {"name": "r²SCAN+rVV10 without spin–orbit coupling or phonons, as the bare bands' conductivity masses, averaged over each edge's carriers at 300 K", "program": "The DFT code and BoltzTraP2 26.3.1", "known_error": "We have no test on magnets or on bands as narrow as its holes', whose masses depend strongly on the functional, and whose real carriers often hop as small polarons."}, "notes": ["A carrier's mass is the harmonic mean over directions.", "The distance to the next band is the least at one k-point, among the states within 0.1 eV of the edge.", "A density-of-states mass is that of one band with both spins which would hold as many carriers.", "Spin–orbit coupling on its heavy atoms can change the masses markedly.", "The moments are held in their order, which a real crystal may have lost at 300 K. Another order, even of nearly the same energy, can halve or double a heavy mass.", "Values are capped at 50 mₑ. A heavier mass is only rough, and the interpolation's noise can make it far too light.", "r²SCAN+rVV10 puts europium's filled 4f states too high, so the holes here may be theirs where a real crystal's aren't.", "Coordinates of k are in the reciprocal axes of the conventional cell.", "The remaining notes are on the crystal's structure and ground state.", "r²SCAN can make the volume of a compound of divalent Eu 5% too small.", "r²SCAN puts europium's filled 4f states too high, so the real gap may be much wider than r²SCAN's.", "r²SCAN+rVV10 can choose the wrong magnetic order, or give one to a crystal that really has none."], "caution": "Some of these results are doubtful; see the notes after them.", "values": {"electron_mass_mₑ": 0.4, "electron_masses_by_direction_mₑ": {"at 22° from [10−1]": 0.37, "across that direction": 0.42}, "electron_density_of_states_mass_mₑ": 0.25, "effective_density_of_conduction_states_at_300_K_per_cm3": 3.1e+18, "conduction_bottom_at": "Γ", "distance_to_the_next_conduction_band_of_its_spin_eV": 0.52, "distance_to_the_conduction_bottom_of_the_other_spin_eV": 0.14, "hole_mass_mₑ": "over 50", "hole_masses_by_direction_mₑ": {"along b": "over 50", "at 9° from the normal to the bc plane": "over 50", "at 9° from c": "over 50"}, "hole_density_of_states_mass_mₑ": 27, "effective_density_of_valence_states_at_300_K_per_cm3": 3.6e+21, "valence_top_at": "zone-boundary point k = (1, 0, −0.5)", "distance_to_the_next_valence_band_of_its_spin_eV": 0.05, "distance_to_the_valence_top_of_the_other_spin_eV": "over 3"}, "structure": {"cell": {"a": 13.477, "b": 4.442, "c": 6.116, "beta": 97.37}, "sites": [["Eu", "2a", 0, 0, 0], ["N", "4i", 0.1376, 0, 0.3461], ["H", "4i", 0.2066, 0, 0.2943], ["H", "8j", 0.1351, 0.1817, 0.447], ["Br", "4i", 0.3872, 0, 0.1916]], "relaxed_in": "r²SCAN+rVV10", "starting_structure": "a guess, made by putting other elements into another crystal's structure, and relaxing or resizing it with learned potentials"}, "ground_state": {"method": "r²SCAN+rVV10", "program": "dft", "energy_above_hull_meV_per_atom": 0, "magnetic_order": "ferromagnetic", "kind_of_order_is_decided_in_this_method": false}, "notes_on_the_results": {"notes": ["The valence band comes within 0.02 eV of its top at Γ too.", "Holes, whose edge lies at the zone-boundary point k = (1, 0, −0.5): 130 mₑ along b, 490 at 9° from the normal to the bc plane and 1100 at 9° from c, with a harmonic mean of 280. Their band comes within 0.02 eV of that edge at Γ, where the gap counts as direct. Their density-of-states mass, that of one band with both spins which would hold as many carriers as all their valleys do, is 27.4 mₑ. At the edge's own wavevector, the next band of its spin lies 0.07 eV lower. Among the states within 0.1 eV of the edge, that vertical distance falls to about 0.05 eV. The other spin's edge lies about 4.22 eV lower.", "The gap of these bands, 0.63 eV, is well under HSE06's, 2.79, so their edges may be other states than the real ones, or have other shapes.", "A check of the slopes at some points suggests that the interpolation makes the holes about 8% too heavy.", "The remaining notes are on the crystal's structure and ground state.", "The magnetic order is undecided, since the lowest states are too close to rank with confidence.", "The gap depends on the order: in r²SCAN+rVV10 and on the same k-points, another state, with opposed spins and no net moment, has a gap that is 0.07 eV wider."]}, "run_times": {"this_property": ["r²SCAN+rVV10 single point with band energies, 6 runs (11 atoms, 240 k-points, spin-polarised): from 8 s (bands at 82 k-points) to 18 s (bands at 320 k-points) on 16 vCPUs (AMD EPYC), summing to 76 s.", "BoltzTraP2, band interpolation and Boltzmann transport (11 atoms, 9 bands, 324 irreducible k-points): 35 s on 4 vCPUs (AMD EPYC).", "Together these used 23 vCPU-minutes."]}}